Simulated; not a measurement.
{"formula": "LaYPd2", "space_group": "P2_1/m", "property": "orbital make-up of the electronic states", "method": {"name": "r²SCAN, with Löwdin's projections of the states", "program": "our DFT code", "known_error": "In our tests on 61 crystals, our DFT code and VASP agreed within 0.05 eV on a centre and 1 point on a share nine times in ten, but another choice of orbitals often changes a share by 10 to 60% of itself, and typically moves a centre by 0.1 eV, or by 0.3 for an early metal's d and 0.7 for a metal's p."}, "notes": ["Our DFT code projects the states on free atoms' orbitals, made orthogonal by Löwdin's method, and our own script averages over energy, so counts and shares are approximate.", "A shell's centre is the mean energy of the middle 80% of its filled states, over all its element's atoms, and its marks are the means around their 10% and 90% points. Its count includes its share of the bonds, so a formally empty shell has one too.", "Energies are from the Fermi level, and states are counted down to −12 eV, or −17 for La 5d and Y 4d. A shell may have gaps between its marks, so its centre is a mean and needn't be a level. Weight in a distant band can pull a mark far out, and the centre too.", "Densities of states are of both spins, and are converged to about 5%, except beside narrow peaks and in dips. Those at the Fermi level are averaged over about 0.1 eV, so beside a steep edge they take in its tail.", "The rest of the states lies in shells that aren't named, such as most elements' outer s, or in no orbital, as between the atoms. Most metals' empty p shells aren't projected on, so their neighbours' counts and shares take in part of that weight.", "The d shells of La and Y are wide enough to take in part of the neighbours' states, so their weight in the filled states and at the Fermi level can be too high.", "The f shell of La is empty in the free atom, so its count is mixed in from other states, and its weight in the filled states and at the Fermi level depends much on the projection."], "values": {"filled_shells": {"La 5d": {"electrons_per_atom": 2.1, "centre_eV": -2.13, "lower_mark_eV": -4.2, "upper_mark_eV": -0.2}, "La 4f": {"electrons_per_atom": 0.2, "centre_eV": -2.29, "lower_mark_eV": -4.0, "upper_mark_eV": -0.2}, "Y 4d": {"electrons_per_atom": 1.9, "centre_eV": -2.28, "lower_mark_eV": -4.2, "upper_mark_eV": -0.3}, "Pd 4d": {"electrons_per_atom": 9.3, "centre_eV": -3.42, "lower_mark_eV": -4.2, "upper_mark_eV": -2.5}}, "states_at_the_fermi_level_per_eV_per_atom": 0.69, "mean_states_per_eV_per_atom_in_ranges_from_the_fermi_level": {"−1.5 to 0 eV": 0.42, "−0.3 to 0 eV": 0.59, "0 to 0.3 eV": 0.71, "0 to 1.5 eV": 0.92}, "shares_at_the_fermi_level_percent": {"La 5d": 36, "Y 4d": 28, "Pd 4d": 8, "La 4f": 3, "the rest": 25}, "states_at_the_fermi_level_per_eV_per_atom_of_its_element": {"La 5d": 1.0, "La 4f": 0.09, "Y 4d": 0.77, "Pd 4d": 0.11}}, "structure": {"cell": {"a": 5.657, "b": 4.646, "c": 7.719, "beta": 109.52}, "sites": [["La", "2e", 0.2269, 0.25, 0.4269], ["Y", "2e", 0.2279, 0.25, 0.9369], ["Pd", "2e", 0.6732, 0.25, 0.2746], ["Pd", "2e", 0.6731, 0.25, 0.8103]], "relaxed_in": "r²SCAN", "starting_structure": "a guess, made by putting other elements into another crystal's structure, and relaxing or resizing it with learned potentials"}, "ground_state": {"method": "r²SCAN", "program": "our DFT code", "energy_above_hull_meV_per_atom": 5, "magnetic_order": "none"}, "notes_on_the_results": {"notes": ["Within 1.5 eV of the Fermi level the density of states, per eV and atom and averaged over about 0.1 eV, is highest (1.36) at the upper end of that range. Within 1.5 eV of the Fermi level it is lowest (0.070) at −1.15 eV."]}, "run_times": {"this_property": ["Our DFT code, r²SCAN single point with density of states (8 atoms, 280 k-points, 1,638-point k-mesh for the density of states): 37 s on 16 vCPUs (AMD EPYC)."]}}